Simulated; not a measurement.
{"formula": "La5PdGe2", "space_group": "Pbam", "property": "orbital make-up of the electronic states", "method": {"name": "r²SCAN, with Löwdin's projections of the states", "program": "our DFT code", "known_error": "In our tests on 61 crystals, our DFT code and VASP agreed within 0.05 eV on a centre and 1 point on a share nine times in ten, but another choice of orbitals often changes a share by 10 to 60% of itself, and typically moves a centre by 0.1 eV, or by 0.3 for an early metal's d and 0.7 for a metal's p."}, "notes": ["Our DFT code projects the states on free atoms' orbitals, made orthogonal by Löwdin's method, and our own script averages over energy, so counts and shares are approximate.", "A shell's centre is the mean energy of the middle 80% of its filled states, over all its element's atoms, and its marks are the means around their 10% and 90% points. Its count includes its share of the bonds, so a formally empty shell has one too.", "Energies are from the Fermi level, and states are counted down to −12 eV, or −17 for La 5d, Ge 4s and Ge 4p. A shell may have gaps between its marks, so its centre is a mean and needn't be a level. Weight in a distant band can pull a mark far out, and the centre too.", "Densities of states are of both spins, and are converged to about 5%, except beside narrow peaks and in dips. Those at the Fermi level are averaged over about 0.1 eV, so beside a steep edge they take in its tail.", "The rest of the states lies in shells that aren't named, such as most elements' outer s, or in no orbital, as between the atoms. Most metals' empty p shells aren't projected on, so their neighbours' counts and shares take in part of that weight.", "The d shell of La is wide enough to take in part of the neighbours' states, so its weight in the filled states and at the Fermi level can be too high.", "The f shell of La is empty in the free atom, so its count is mixed in from other states, and its weight in the filled states and at the Fermi level depends much on the projection."], "values": {"filled_shells": {"La 5d": {"electrons_per_atom": 2.1, "centre_eV": -1.58, "lower_mark_eV": -4.9, "upper_mark_eV": -0.2}, "La 4f": {"electrons_per_atom": 0.1, "centre_eV": -1.4, "lower_mark_eV": -4.1, "upper_mark_eV": -0.2}, "Pd 4d": {"electrons_per_atom": 9.1, "centre_eV": -3.78, "lower_mark_eV": -4.0, "upper_mark_eV": -3.5}, "Ge 4s": {"electrons_per_atom": 1.4, "centre_eV": -7.78, "lower_mark_eV": -8.1, "upper_mark_eV": -7.2}, "Ge 4p": {"electrons_per_atom": 3.0, "centre_eV": -1.6, "lower_mark_eV": -2.5, "upper_mark_eV": -0.8}}, "states_at_the_fermi_level_per_eV_per_atom": 0.63, "mean_states_per_eV_per_atom_in_ranges_from_the_fermi_level": {"−1.5 to 0 eV": 0.83, "−0.3 to 0 eV": 0.93, "0 to 0.3 eV": 0.71, "0 to 1.5 eV": 1.11}, "shares_at_the_fermi_level_percent": {"La 5d": 73, "La 4f": 7, "Ge 4p": 6, "Pd 4d": 2, "the rest": 12}, "states_at_the_fermi_level_per_eV_per_atom_of_its_element": {"La 5d": 0.74, "La 4f": 0.07, "Pd 4d": 0.093, "Ge 4s": 0.005, "Ge 4p": 0.14}}, "structure": {"cell": {"a": 8.098, "b": 12.7, "c": 4.62}, "sites": [["La", "2a", 0, 0, 0], ["La", "4g", 0.1683, 0.2817, 0], ["La", "4h", 0.1868, 0.5698, 0.5], ["Pd", "2c", 0, 0.5, 0], ["Ge", "4h", 0.0586, 0.829, 0.5]], "relaxed_in": "r²SCAN", "starting_structure": "a guess, made by putting other elements into a known structure and scaling its cell"}, "ground_state": {"method": "r²SCAN", "program": "our DFT code", "energy_above_hull_meV_per_atom": 22, "magnetic_order": "none"}, "notes_on_the_results": {"notes": ["Within 1.5 eV of the Fermi level the density of states, per eV and atom and averaged over about 0.1 eV, is highest (1.71) at the upper end of that range. Within 1.5 eV of the Fermi level it is lowest (0.32) at −0.50 eV."]}, "run_times": {"this_property": ["Our DFT code, r²SCAN single point with density of states (16 atoms, 120 k-points, 672-point k-mesh for the density of states): 2.1 min on 16 vCPUs (Intel Xeon)."]}}